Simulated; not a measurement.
{"material": "amorphous Al₃₆Si₃₆Mg₂₈ oxide", "family": "silicate, aluminate and oxynitride glasses", "design": {"Al": 36, "Mg": 28, "Sr": 0, "La": 0, "Y": 0, "Sc": 0, "Ta": 0, "Ti": 0, "nitrogen": 0}, "nominal_atomic_percent": {"Al": 14.17, "Si": 14.17, "Mg": 11.02, "O": 60.63}, "method": "One small cell of this glass, which a learned potential quenched from the melt. r²SCAN in the DFT code relaxed the atoms without spin, in a cell whose volume the potential had set, and HSE06 was run on the result. A gap lies between a cell's highest filled and lowest empty levels at Γ, so tail and defect states count. The formation energy is from the elements' crystals and O₂ and N₂ molecules, with no correction. The quench is many orders of magnitude faster than any real melt's, and the glass has no hydrogen or pores, so a deposited film may be denser or lighter. This composition may crystallise or unmix when it is really melted.", "check_against_measurements": "None of these values has been checked against measurements.", "atoms_in_the_cell": {"Al": 12, "Mg": 9, "O": 51, "Si": 12}, "shows_crystalline_order": false, "formation_energy_ev_per_atom": -2.999, "r2scan_gap_ev": 4.506, "hse06_gap_ev": 5.617, "relaxation": {"converged": true, "steps": 5, "energy_change_ev": -0.064, "largest_force_left_ev_per_angstrom": 0.035}, "structure_from_the_learned_potential": {"cubic_cell_side_angstrom": 10.213, "positions_angstrom": {"Al": [[1.842, 5.301, 0.438], [7.165, 7.867, 9.283], [2.006, 1.598, 8.468], [4.2, 2.697, 4.406], [8.679, 8.37, 1.235], [4.209, 0.458, 6.451], [2.971, 7.075, 6.373], [9.426, 6.168, 8.736], [3.193, 8.972, 9.046], [0.732, 2.27, 0.928], [9.646, 4.32, 5.346], [8.148, 1.382, 0.259]], "Mg": [[6.543, 4.584, 5.559], [7.324, 1.681, 5.27], [9.182, 2.841, 8.185], [4.934, 5.878, 3.693], [0.273, 5.024, 2.715], [4.065, 3.857, 6.886], [9.517, 9.839, 3.432], [7.104, 4.218, 1.589], [3.656, 1.071, 0.962]], "O": [[5.932, 4.232, 7.399], [1.395, 7.427, 5.784], [2.741, 5.395, 6.931], [0.116, 8.757, 1.856], [5.6, 0.279, 1.98], [5.786, 2.093, 3.848], [0.488, 1.58, 7.563], [8.14, 3.466, 5.552], [1.129, 3.95, 1.272], [8.3, 10.024, 0.875], [8.519, 0.842, 6.678], [9.613, 9.173, 5.352], [0.447, 1.486, 2.513], [7.242, 9.204, 8.252], [2.412, 3.323, 8.214], [7.278, 2.264, 1.582], [3.585, 7.968, 7.708], [3.778, 7.135, 4.745], [1.948, 1.373, 0.012], [4.347, 2.759, 0.749], [2.751, 2.193, 3.533], [3.516, 5.239, 0.058], [6.54, 8.126, 0.7], [3.939, 9.717, 4.949], [8.341, 4.718, 8.653], [8.774, 7.307, 9.952], [0.228, 4.28, 6.925], [5.262, 4.863, 2.089], [6.825, 6.022, 4.275], [4.311, 9.452, 0.21], [7.41, 1.592, 8.856], [9.488, 5.865, 4.463], [2.462, 8.727, 2.828], [5.996, 0.697, 6.67], [6.504, 6.541, 8.457], [6.125, 4.439, 10.039], [3.833, 2.101, 6.024], [0.548, 9.375, 7.386], [4.886, 8.176, 2.729], [2.047, 8.37, 0.06], [7.814, 0.636, 3.662], [8.524, 5.277, 2.253], [8.258, 7.825, 2.889], [0.612, 1.098, 5.041], [0.928, 5.485, 9.054], [0.555, 3.598, 4.16], [1.405, 6.469, 1.71], [9.54, 2.359, 10.118], [4.651, 4.323, 4.916], [9.442, 7.039, 7.248], [3.237, 0.35, 8.031]], "Si": [[1.551, 8.115, 1.571], [0.098, 8.095, 6.411], [3.712, 8.531, 3.881], [7.235, 0.458, 7.701], [6.694, 4.969, 8.597], [1.157, 2.101, 3.85], [10.171, 0.417, 6.452], [8.214, 6.331, 3.5], [1.574, 4.633, 7.743], [4.659, 4.298, 0.681], [6.668, 1.268, 2.732], [5.365, 8.977, 1.369]]}}, "structure_relaxed_by_dft": {"cubic_cell_side_angstrom": 10.213, "positions_angstrom": {"Al": [[1.853, 5.307, 0.442], [7.163, 7.861, 9.275], [1.993, 1.585, 8.475], [4.19, 2.698, 4.412], [8.67, 8.377, 1.229], [4.204, 0.446, 6.452], [2.966, 7.066, 6.358], [9.431, 6.173, 8.73], [3.182, 8.948, 9.035], [0.742, 2.264, 0.941], [9.645, 4.318, 5.349], [8.146, 1.395, 0.264]], "Mg": [[6.543, 4.587, 5.578], [7.324, 1.663, 5.262], [9.164, 2.84, 8.187], [4.954, 5.875, 3.694], [0.28, 5.02, 2.716], [4.069, 3.841, 6.902], [9.484, 9.798, 3.449], [7.101, 4.228, 1.608], [3.718, 1.073, 0.858]], "O": [[5.933, 4.217, 7.414], [1.39, 7.429, 5.778], [2.75, 5.384, 6.931], [0.111, 8.776, 1.854], [5.59, 0.278, 1.967], [5.781, 2.096, 3.845], [0.473, 1.59, 7.572], [8.137, 3.462, 5.571], [1.157, 3.945, 1.272], [8.281, 10.037, 0.887], [8.516, 0.828, 6.67], [9.615, 9.17, 5.361], [0.439, 1.488, 2.523], [7.246, 9.22, 8.276], [2.404, 3.319, 8.236], [7.264, 2.268, 1.585], [3.579, 7.966, 7.686], [3.781, 7.127, 4.731], [1.945, 1.356, 0.017], [4.366, 2.775, 0.678], [2.739, 2.217, 3.545], [3.527, 5.277, 0.068], [6.549, 8.109, 0.705], [3.928, 9.714, 4.943], [8.334, 4.727, 8.64], [8.775, 7.311, 9.949], [0.225, 4.283, 6.934], [5.246, 4.832, 2.104], [6.836, 5.999, 4.273], [4.33, 9.43, 0.183], [7.445, 1.605, 8.841], [9.484, 5.862, 4.463], [2.458, 8.725, 2.831], [5.997, 0.709, 6.681], [6.482, 6.55, 8.435], [6.14, 4.476, 10.055], [3.827, 2.092, 6.03], [0.571, 9.381, 7.382], [4.884, 8.167, 2.719], [2.034, 8.361, 0.047], [7.809, 0.639, 3.653], [8.53, 5.285, 2.25], [8.269, 7.827, 2.897], [0.617, 1.096, 5.06], [0.932, 5.488, 9.058], [0.546, 3.596, 4.163], [1.4, 6.476, 1.712], [9.544, 2.377, 10.135], [4.653, 4.32, 4.937], [9.438, 7.059, 7.255], [3.234, 0.345, 8.039]], "Si": [[1.547, 8.125, 1.568], [0.108, 8.111, 6.412], [3.715, 8.528, 3.875], [7.242, 0.461, 7.701], [6.69, 4.981, 8.604], [1.15, 2.093, 3.861], [10.167, 0.414, 6.458], [8.216, 6.326, 3.5], [1.579, 4.627, 7.743], [4.662, 4.315, 0.678], [6.656, 1.268, 2.729], [5.368, 8.969, 1.363]]}}, "run_times": ["a learned potential's quench at 7 K/ps in LAMMPS, 4 melts to a run, 4 runs (396 to 404 atoms): 3,325 to 3,440 s each on 4 vCPUs (AMD EPYC, Intel Xeon).", "a learned potential's quench of 6 small cells in LAMMPS (81 atoms): 162 s on 4 vCPUs (AMD EPYC).", "r²SCAN relaxation, 6 runs (76 to 84 atoms): 11 to 48 s each on 16 vCPUs (AMD EPYC, Intel Xeon).", "r²SCAN single point, 6 runs (76 to 84 atoms): 5 to 7 s each on 16 vCPUs (AMD EPYC, Intel Xeon).", "HSE06 single point, 6 runs (76 to 84 atoms): 14 to 32 s each on 16 vCPUs (AMD EPYC, Intel Xeon)."]}